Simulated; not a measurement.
{"formula": "Mg2NbRh4In", "space_group": "P4/mmm", "property": "plasma frequency and Fermi velocity", "method": {"name": "r²SCAN", "program": "The DFT code and BoltzTraP2 26.3.1", "known_error": "In our tests on 28 metals, its plasma frequencies missed the measured ones by 13% in the median and were mostly too high, most of all in the magnets Fe and FeSn, at 1.7 and 2.6 times the measured."}, "notes": ["BoltzTraP2 interpolated the bands from 2662 irreducible k-points. The sums over the Fermi surface are at 300 K, without spin–orbit coupling. The plasma frequency is Drude's, unscreened. All electrons are taken to have one mean free path λ, which isn't calculated. Correlations that make electrons heavier are left out."], "structure": {"cell": {"a": 4.378, "c": 6.426}, "sites": [["Mg", "1a", 0, 0, 0], ["Mg", "1d", 0.5, 0.5, 0.5], ["Nb", "1b", 0, 0, 0.5], ["Rh", "4i", 0, 0.5, 0.2593], ["In", "1c", 0.5, 0.5, 0]], "relaxed_in": "r²SCAN", "starting_structure": "a guess, made by putting other elements into another crystal's structure, and relaxing or resizing it with learned potentials"}, "values": {"plasma_frequency_eV": 3.47, "rms_fermi_velocity_1e5_m_per_s": 5.46, "resistivity_times_mean_free_path_1e-16_ohm_m2": 23.9, "lowest_plasma_frequency_eV": 3.17, "highest_plasma_frequency_eV": 4.0, "resistivity_times_mean_free_path_along_best_axis_1e-16_ohm_m2": 17.4, "resistivity_times_mean_free_path_along_worst_axis_1e-16_ohm_m2": 29.4}, "ground_state": {"method": "r²SCAN", "program": "dft", "energy_above_hull_meV_per_atom": 0, "magnetic_order": "none"}, "notes_on_the_results": {"notes": ["The plasma frequency is 3.17 eV in the ab plane and 4.00 along c, with a root mean square of 3.47. On their own k-mesh, these sums have 0.24 states per eV and atom at the Fermi level.", "The resistivity times λ is 29.4 × 10⁻¹⁶ Ω m² in the ab plane and 17.4 along c, with a harmonic mean of 23.9."]}, "run_times": {"this_property": ["r²SCAN single point with band energies, 2 runs (8 atoms, 384 k-points): 16 s (bands at 72 k-points) and 19 s (bands at 165 k-points) on 4 vCPUs (AMD EPYC).", "r²SCAN single point with band energies, 8 runs (8 atoms, 384 k-points): from 9 s (bands at 320 k-points) to 35 s (bands at 990 k-points) on 16 vCPUs (AMD EPYC), summing to 2.3 min.", "BoltzTraP2, band interpolation and Boltzmann transport, 5 runs (8 atoms, 8 bands): from 8 s (72 irreducible k-points) to 61 s (2,662 irreducible k-points) on 4 vCPUs (AMD EPYC), summing to 99 s.", "Together these used 46 vCPU-minutes."]}}